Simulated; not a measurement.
{"material": "amorphous Si₆₉Al₃₁ oxynitride with 26% N", "family": "silicate, aluminate and oxynitride glasses", "design": {"Al": 31, "Mg": 0, "Sr": 0, "La": 0, "Y": 0, "Sc": 0, "Ta": 0, "Ti": 0, "nitrogen": 26}, "nominal_atomic_percent": {"Si": 26.21, "Al": 11.78, "O": 45.89, "N": 16.12}, "method": "One small cell of this glass, which a learned potential quenched from the melt. r²SCAN in the DFT code relaxed the atoms without spin, in a cell whose volume the potential had set, and HSE06 was run on the result. A gap lies between a cell's highest filled and lowest empty levels at Γ, so tail and defect states count. The formation energy is from the elements' crystals and O₂ and N₂ molecules, with no correction. The quench is many orders of magnitude faster than any real melt's, and the glass has no hydrogen or pores, so a deposited film may be denser or lighter. This composition may crystallise, unmix or lose nitrogen when it is really melted.", "check_against_measurements": "None of these values has been checked against measurements.", "atoms_in_the_cell": {"Al": 10, "N": 12, "O": 37, "Si": 20}, "shows_crystalline_order": false, "formation_energy_ev_per_atom": -2.45, "r2scan_gap_ev": 4.022, "hse06_gap_ev": 4.989, "relaxation": {"converged": true, "steps": 5, "energy_change_ev": -0.076, "largest_force_left_ev_per_angstrom": 0.039}, "structure_from_the_learned_potential": {"cubic_cell_side_angstrom": 9.989, "positions_angstrom": {"Al": [[6.951, 8.618, 9.501], [3.635, 9.372, 6.063], [5.983, 9.944, 7.513], [9.69, 3.331, 1.764], [0.792, 6.899, 8.475], [9.595, 3.863, 5.931], [5.603, 1.115, 0.763], [3.52, 5.899, 8.374], [9.402, 7.418, 1.003], [9.662, 0.598, 5.697]], "N": [[2.22, 5.655, 3.82], [9.573, 4.146, 7.749], [1.887, 2.91, 9.207], [0.932, 1.841, 1.57], [2.163, 2.683, 3.903], [8.248, 9.848, 2.74], [7.991, 9.082, 7.95], [4.827, 6.249, 4.876], [9.933, 7.519, 2.859], [7.128, 6.946, 6.364], [8.841, 8.996, 5.254], [5.516, 9.629, 2.002]], "O": [[0.605, 0.371, 4.016], [7.619, 7.98, 1.059], [3.683, 8.661, 0.534], [6.688, 7.779, 3.683], [8.685, 2.242, 5.767], [1.857, 5.361, 7.955], [2.064, 0.24, 9.411], [4.461, 4.078, 3.572], [6.104, 0.174, 9.325], [8.797, 3.705, 0.319], [6.423, 3.853, 5.478], [9.631, 6.101, 9.708], [1.363, 3.091, 6.404], [2.72, 3.997, 1.605], [4.909, 5.7, 7.352], [6.91, 1.916, 1.504], [3.935, 4.741, 9.556], [9.623, 1.087, 9.39], [3.081, 1.006, 5.785], [4.057, 9.494, 7.831], [8.83, 2.613, 3.101], [6.288, 1.474, 6.761], [2.864, 0.237, 2.618], [3.716, 7.764, 2.948], [9.818, 7.212, 7.096], [2.797, 8.019, 5.37], [7.306, 5.267, 8.606], [2.539, 7.541, 8.601], [5.888, 7.464, 8.819], [0.074, 8.456, 9.554], [3.814, 3.66, 5.951], [5.409, 8.914, 5.844], [0.165, 4.942, 2.255], [0.415, 0.144, 7.196], [9.705, 5.186, 4.823], [6.702, 1.565, 4.162], [4.249, 2.144, 0.388]], "Si": [[0.474, 5.87, 3.525], [7.69, 1.527, 2.834], [9.438, 8.99, 3.667], [1.143, 1.499, 9.928], [2.864, 4.133, 3.185], [6.917, 8.816, 2.447], [3.298, 3.426, 0.196], [8.507, 7.989, 6.585], [6.962, 2.286, 5.571], [3.917, 9.094, 2.088], [9.537, 9.712, 8.516], [8.761, 4.735, 9.11], [1.223, 3.83, 7.958], [3.093, 9.049, 9.096], [3.32, 6.912, 4.283], [6.346, 6.285, 7.789], [2.71, 2.534, 5.521], [4.948, 4.518, 5.083], [1.666, 1.294, 2.974], [6.019, 7.472, 5.154]]}}, "structure_relaxed_by_dft": {"cubic_cell_side_angstrom": 9.989, "positions_angstrom": {"Al": [[6.958, 8.624, 9.504], [3.628, 9.357, 6.064], [5.985, 9.94, 7.52], [9.672, 3.34, 1.769], [0.783, 6.883, 8.461], [9.582, 3.885, 5.932], [5.618, 1.146, 0.763], [3.521, 5.881, 8.385], [9.407, 7.423, 1.0], [9.662, 0.61, 5.698]], "N": [[2.227, 5.657, 3.806], [9.57, 4.141, 7.759], [1.865, 2.911, 9.228], [0.924, 1.846, 1.572], [2.185, 2.678, 3.899], [8.258, 9.857, 2.729], [7.99, 9.083, 7.944], [4.832, 6.245, 4.869], [9.935, 7.518, 2.871], [7.133, 6.944, 6.361], [8.854, 8.995, 5.268], [5.521, 9.655, 2.006]], "O": [[0.587, 0.383, 4.028], [7.628, 7.991, 1.054], [3.681, 8.676, 0.54], [6.682, 7.801, 3.69], [8.682, 2.255, 5.774], [1.87, 5.343, 7.93], [2.04, 0.233, 9.418], [4.474, 4.072, 3.542], [6.11, 0.177, 9.33], [8.769, 3.701, 0.327], [6.423, 3.844, 5.462], [9.647, 6.089, 9.714], [1.366, 3.09, 6.404], [2.713, 3.985, 1.607], [4.91, 5.71, 7.365], [6.924, 1.946, 1.505], [3.939, 4.719, 9.556], [9.598, 1.065, 9.414], [3.078, 1.001, 5.805], [4.039, 9.488, 7.838], [8.836, 2.628, 3.117], [6.297, 1.469, 6.763], [2.853, 0.223, 2.626], [3.734, 7.762, 2.947], [9.811, 7.195, 7.087], [2.794, 8.011, 5.355], [7.316, 5.292, 8.62], [2.527, 7.529, 8.623], [5.903, 7.485, 8.802], [0.076, 8.446, 9.525], [3.831, 3.649, 5.927], [5.401, 8.91, 5.846], [0.182, 4.948, 2.235], [0.412, 0.155, 7.197], [9.723, 5.193, 4.813], [6.709, 1.553, 4.158], [4.231, 2.125, 0.404]], "Si": [[0.476, 5.867, 3.511], [7.694, 1.543, 2.834], [9.428, 8.994, 3.67], [1.119, 1.49, 9.932], [2.878, 4.138, 3.175], [6.912, 8.829, 2.45], [3.289, 3.414, 0.203], [8.506, 7.985, 6.595], [6.958, 2.279, 5.565], [3.928, 9.099, 2.093], [9.533, 9.715, 8.508], [8.753, 4.73, 9.122], [1.221, 3.817, 7.962], [3.08, 9.045, 9.105], [3.328, 6.906, 4.272], [6.343, 6.29, 7.791], [2.719, 2.528, 5.52], [4.961, 4.512, 5.048], [1.662, 1.294, 2.969], [6.021, 7.471, 5.16]]}}, "run_times": ["a learned potential's quench at 7 K/ps in LAMMPS, 4 melts to a run, 4 runs (400 to 403 atoms): 3,716 to 5,460 s each on 4 vCPUs (AMD EPYC).", "a learned potential's quench of 6 small cells in LAMMPS (79 atoms): 296 s on 4 vCPUs (Intel Xeon).", "r²SCAN relaxation, 6 runs (79 atoms): 13 to 44 s each on 16 vCPUs (AMD EPYC, Intel Xeon).", "r²SCAN single point, 6 runs (79 atoms): 6 to 12 s each on 16 vCPUs (AMD EPYC, Intel Xeon).", "HSE06 single point, 6 runs (79 atoms): 11 to 38 s each on 16 vCPUs (AMD EPYC, Intel Xeon)."]}